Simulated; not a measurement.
{"series": "Adsorption of ZnCl2 on bixbyite In₂O₃(111)", "what_changes": "how the surface is ended", "about": "These values are gathered from the members' own records, and the series may have further members that aren't given here. A pair of members is compared in the methods that have both. The methods disagree on it if two put it in opposite orders, each by more than any stated margin, and it's otherwise too close to tell if one is within that margin. Signs are counted likewise. A percentage is null where the mean size is within the margin. Agreement between methods doesn't show that they're right.", "quantities": [{"quantity": "adsorption energy, in eV", "methods_and_checks": ["Plane-wave PAW DFT, with one adsorbate in a periodic slab's cell. A learned potential proposed the poses, r²SCAN+rVV10 relaxed the best, and the other functionals took its lowest structure, which they relaxed again on metals and left as it was elsewhere, so another form may be lower in them. Each value is for the lowest structure found in which the adsorbate stays whole, counted from the clean slab and the free adsorbate, and is negative for binding. A member that reacted in every start, or in effect in its lowest structure, is missing. Reactions weren't searched for and no barrier was calculated, so a member with no remark on a lower product may be only metastable too. Members can also differ in their cell, as each one's coverage shows, and unlike surfaces in their slab's thickness and in how fully they're ended."], "members": [{"member": "bare bixbyite In₂O₃(111)", "note": "0.6 per nm²; Zn bonded to the surface's O at 1.85 Å; its class is unchecked against measurements", "r²SCAN+rVV10": -2.35, "rev-vdW-DF2": -1.92, "RPBE-D3": -1.89, "HSE06-D3": -2.38, "ωB97M-V": -2.35}, {"member": "fluorinated bixbyite In₂O₃(111), with 10.1 F per nm²", "note": "0.6 per nm²; Cl bonded to the surface's In at 2.62 Å; its class is unchecked against measurements", "r²SCAN+rVV10": -2.13, "rev-vdW-DF2": -1.58, "RPBE-D3": -1.25, "HSE06-D3": -2.03, "ωB97M-V": -2.01}, {"member": "hydroxylated bixbyite In₂O₃(111), with 3.4 bridging OH per nm²", "note": "0.6 per nm²; Zn bonded to the surface's O at 1.95 Å, hydrogen-bonded, with 1 In–O bond of the slab opened; its class is unchecked against measurements", "r²SCAN+rVV10": -2.48, "rev-vdW-DF2": -1.93, "RPBE-D3": -1.83, "HSE06-D3": -2.6, "ωB97M-V": -2.42}], "agreement": {"margin": 0.05, "all methods": {"on_each_member's_sign": {"agree": 3, "disagree": 0}, "on_each_pair's_order": {"agree": 2, "disagree": 1}}, "rev-vdW-DF2 against r²SCAN+rVV10": {"on_each_member's_sign": {"agree": 3, "disagree": 0}, "on_each_pair's_order": {"agree": 2, "disagree": 0, "too_close_to_tell": 1}, "mean_difference": 0.51, "mean_absolute_difference_as_percent_of_the_mean_size": 22.0, "mean_absolute_difference_in_changes_between_members_as_percent_of_their_mean_size": 34.3}, "RPBE-D3 against r²SCAN+rVV10": {"on_each_member's_sign": {"agree": 3, "disagree": 0}, "on_each_pair's_order": {"agree": 2, "disagree": 1}, "mean_difference": 0.663, "mean_absolute_difference_as_percent_of_the_mean_size": 28.6, "mean_absolute_difference_in_changes_between_members_as_percent_of_their_mean_size": 120.0}, "HSE06-D3 against r²SCAN+rVV10": {"on_each_member's_sign": {"agree": 3, "disagree": 0}, "on_each_pair's_order": {"agree": 3, "disagree": 0}, "mean_difference": -0.0167, "mean_absolute_difference_as_percent_of_the_mean_size": 3.6, "mean_absolute_difference_in_changes_between_members_as_percent_of_their_mean_size": 62.9}, "ωB97M-V against r²SCAN+rVV10": {"on_each_member's_sign": {"agree": 3, "disagree": 0}, "on_each_pair's_order": {"agree": 3, "disagree": 0}, "mean_difference": 0.06, "mean_absolute_difference_as_percent_of_the_mean_size": 2.6, "mean_absolute_difference_in_changes_between_members_as_percent_of_their_mean_size": 34.3}}}]}